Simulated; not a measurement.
{"series": "Ordered monolayers: R = 1H,1H,2H,2H-perfluorodecyl; bare Pd(111); 3.05 molecules per nm²", "what_changes": "the head", "about": "These values are gathered from the members' own records, and the series may have further members that aren't given here. A pair of members is compared in the methods that have both. The methods disagree on it if two put it in opposite orders, each by more than any stated margin, and it's otherwise too close to tell if one is within that margin. Signs are counted likewise. A percentage is null where the mean size is within the margin. Agreement between methods doesn't show that they're right.", "quantities": [{"quantity": "the energy of the equation, per molecule, in eV", "methods_and_checks": ["Plane-wave PAW DFT in VASP 6.6.1, at 0 K with no vibrations. rev-vdW-DF2 relaxed the structures, and r²SCAN+rVV10, optB88-vdW and BEEF-vdW are single points on those. These calculations missed our marks against measured monolayers, as their changes of work function are off by 69 to 87%, mostly too negative, and their energies are unchecked. A second, harder search of 55 random layers found a packing over 0.1 eV lower for 3 of them, by up to 0.3 eV (16%). It moved their changes of work function, which depend strongly on the packing, by about 0.14 eV (12%) on average, and by up to 1.6 eV."], "members": [{"member": "R–COOH → RCOO* + ½ H₂", "rev-vdW-DF2": -0.92, "r²SCAN+rVV10": -1.34, "optB88-vdW": -1.51, "BEEF-vdW": -0.73}, {"member": "R–NH₂ → RNH₂*", "rev-vdW-DF2": -1.63, "r²SCAN+rVV10": -2.06, "optB88-vdW": -2.14, "BEEF-vdW": -1.23}, {"member": "R–PO(OH)₂ → RPO₃H* + ½ H₂", "rev-vdW-DF2": -1.6, "r²SCAN+rVV10": -2.1, "optB88-vdW": -2.23, "BEEF-vdW": -1.24}, {"member": "R–SH → RS* + ½ H₂", "rev-vdW-DF2": -2.2, "r²SCAN+rVV10": -2.67, "optB88-vdW": -2.62, "BEEF-vdW": -1.74}], "agreement": {"margin": 0.1, "all methods": {"on_each_member's_sign": {"agree": 4, "disagree": 0}, "on_each_pair's_order": {"agree": 5, "disagree": 0, "too_close_to_tell": 1}}, "r²SCAN+rVV10 against rev-vdW-DF2": {"on_each_member's_sign": {"agree": 4, "disagree": 0}, "on_each_pair's_order": {"agree": 5, "disagree": 0, "too_close_to_tell": 1}, "mean_difference": -0.455, "mean_absolute_difference_as_percent_of_the_mean_size": 28.7, "mean_absolute_difference_in_changes_between_members_as_percent_of_their_mean_size": 7.2}, "optB88-vdW against rev-vdW-DF2": {"on_each_member's_sign": {"agree": 4, "disagree": 0}, "on_each_pair's_order": {"agree": 5, "disagree": 0, "too_close_to_tell": 1}, "mean_difference": -0.537, "mean_absolute_difference_as_percent_of_the_mean_size": 33.9, "mean_absolute_difference_in_changes_between_members_as_percent_of_their_mean_size": 18.3}, "BEEF-vdW against rev-vdW-DF2": {"on_each_member's_sign": {"agree": 4, "disagree": 0}, "on_each_pair's_order": {"agree": 5, "disagree": 0, "too_close_to_tell": 1}, "mean_difference": 0.353, "mean_absolute_difference_as_percent_of_the_mean_size": 22.2, "mean_absolute_difference_in_changes_between_members_as_percent_of_their_mean_size": 22.0}}}, {"quantity": "the change of work function, in eV", "methods_and_checks": ["Plane-wave PAW DFT in VASP 6.6.1, at 0 K with no vibrations. rev-vdW-DF2 relaxed the structures, and r²SCAN+rVV10, optB88-vdW and BEEF-vdW are single points on those. These calculations missed our marks against measured monolayers, as their changes of work function are off by 69 to 87%, mostly too negative, and their energies are unchecked. A second, harder search of 55 random layers found a packing over 0.1 eV lower for 3 of them, by up to 0.3 eV (16%). It moved their changes of work function, which depend strongly on the packing, by about 0.14 eV (12%) on average, and by up to 1.6 eV."], "members": [{"member": "R–COOH → RCOO* + ½ H₂", "rev-vdW-DF2": 0.58, "r²SCAN+rVV10": 0.67, "optB88-vdW": 0.63, "BEEF-vdW": 0.78}, {"member": "R–NH₂ → RNH₂*", "rev-vdW-DF2": -1.0, "r²SCAN+rVV10": -0.97, "optB88-vdW": -0.98, "BEEF-vdW": -0.88}, {"member": "R–PO(OH)₂ → RPO₃H* + ½ H₂", "rev-vdW-DF2": 0.44, "r²SCAN+rVV10": 0.57, "optB88-vdW": 0.49, "BEEF-vdW": 0.67}, {"member": "R–SH → RS* + ½ H₂", "rev-vdW-DF2": 0.05, "r²SCAN+rVV10": 0.12, "optB88-vdW": 0.06, "BEEF-vdW": 0.22}], "agreement": {"margin": 0.3, "all methods": {"on_each_member's_sign": {"agree": 3, "disagree": 0, "too_close_to_tell": 1}, "on_each_pair's_order": {"agree": 5, "disagree": 0, "too_close_to_tell": 1}}, "r²SCAN+rVV10 against rev-vdW-DF2": {"on_each_member's_sign": {"agree": 3, "disagree": 0, "too_close_to_tell": 1}, "on_each_pair's_order": {"agree": 5, "disagree": 0, "too_close_to_tell": 1}, "mean_difference": 0.08, "mean_absolute_difference_as_percent_of_the_mean_size": 15.5, "mean_absolute_difference_in_changes_between_members_as_percent_of_their_mean_size": 6.2}, "optB88-vdW against rev-vdW-DF2": {"on_each_member's_sign": {"agree": 3, "disagree": 0, "too_close_to_tell": 1}, "on_each_pair's_order": {"agree": 5, "disagree": 0, "too_close_to_tell": 1}, "mean_difference": 0.0325, "mean_absolute_difference_as_percent_of_the_mean_size": 6.3, "mean_absolute_difference_in_changes_between_members_as_percent_of_their_mean_size": 2.9}, "BEEF-vdW against rev-vdW-DF2": {"on_each_member's_sign": {"agree": 3, "disagree": 0, "too_close_to_tell": 1}, "on_each_pair's_order": {"agree": 5, "disagree": 0, "too_close_to_tell": 1}, "mean_difference": 0.18, "mean_absolute_difference_as_percent_of_the_mean_size": 34.8, "mean_absolute_difference_in_changes_between_members_as_percent_of_their_mean_size": 7.0}}}]}